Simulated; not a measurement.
{"formula": "Ca3Rh7Ga2", "space_group": "R-3m", "property": "Bader charges", "method": {"name": "r²SCAN, with Bader's analysis of the density", "program": "our DFT code", "known_error": "In our tests on over 100 crystals, our DFT code's and VASP's mean charges of an element differed by 0.01 e in the median, and by about 0.3 e at most, in perchlorates, where our DFT code's match a calculation with all the electrons."}, "notes": ["Sites are numbered by element in the order of the structure's list, and are given only where an element's atoms differ by 0.05 e or more.", "A Bader charge is not an oxidation state: in a salt it's usually smaller, and in an alloy it also counts how the atoms share the space.", "Our own script averages the atoms' charges, and gives any maximum of the density on a bond between two like atoms of a non-metal or metalloid to those atoms.", "Electrons between the atoms, as in an electride, count as an atom's unless the density has a maximum there."], "values": {"mean_charges_e": {"Ca": 1.37, "Rh": -0.7, "Ga": 0.41}, "charges_of_unlike_sites_e": {"Ca1": 1.41, "Ca2": 1.35, "Rh1": -0.6, "Rh2": -0.72}, "mean_basin_volumes_Å3": {"Ca": 13.0, "Rh": 20.2, "Ga": 13.2}}, "structure": {"cell": {"a": 5.427, "c": 24.321}, "sites": [["Ca", "3a", 0, 0, 0], ["Ca", "6c", 0, 0, 0.1398], ["Rh", "3b", 0, 0, 0.5], ["Rh", "18h", 0.1647, 0.8353, 0.2524], ["Ga", "6c", 0, 0, 0.335]], "relaxed_in": "r²SCAN", "starting_structure": "a guess, made by putting other elements into another crystal's structure, and relaxing or resizing it with learned potentials"}, "ground_state": {"method": "r²SCAN", "program": "our DFT code", "energy_above_hull_meV_per_atom": 0, "magnetic_order": "none"}, "run_times": {"this_property": ["Our DFT code, r²SCAN single point with Bader charges (12 atoms, 500 k-points): 32 s on 4 vCPUs (AMD EPYC)."]}}